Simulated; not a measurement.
{"formula": "GeNb3(PO4)6", "space_group": "R3", "property": "Bader charges", "method": {"name": "r²SCAN, with Bader's analysis of the density", "program": "our DFT code", "known_error": "In our tests on over 100 crystals, our DFT code's and VASP's mean charges of an element differed by 0.01 e in the median, and by about 0.3 e at most, in perchlorates, where our DFT code's match a calculation with all the electrons."}, "notes": ["Sites are numbered by element in the order of the structure's list, and are given only where an element's atoms differ by 0.05 e or more.", "A Bader charge is not an oxidation state: in a salt it's usually smaller, and in an alloy it also counts how the atoms share the space.", "Our own script averages the atoms' charges, and gives any maximum of the density on a bond between two like atoms of a non-metal or metalloid to those atoms.", "The remaining notes are on the crystal's structure and ground state.", "r²SCAN can choose the wrong magnetic order, or give one to a crystal that really has none."], "caution": "The crystal's structure or ground state is in some doubt; see the notes after the results.", "structure": {"cell": {"a": 8.596, "c": 21.894}, "sites": [["Ge", "3a", 0, 0, -0.0011], ["Nb", "3a", 0, 0, 0.2159], ["Nb", "3a", 0, 0, 0.4968], ["Nb", "3a", 0, 0, 0.7125], ["P", "9b", 0.0088, 0.2797, 0.1017], ["P", "9b", 0.0162, 0.7171, 0.6063], ["O", "9b", -0.0038, 0.8069, 0.2637], ["O", "9b", 0.0489, 0.2173, 0.7607], ["O", "9b", 0.0299, 0.8255, 0.5487], ["O", "9b", 0.0571, 0.2018, 0.0472], ["O", "9b", 0.1604, 0.7018, 0.3275], ["O", "9b", 0.164, 0.4719, 0.1101], ["O", "9b", 0.1565, 0.4816, 0.8275], ["O", "9b", 0.1934, 0.7216, 0.6146]], "relaxed_in": "r²SCAN", "starting_structure": "a guess, made by putting other elements into another crystal's structure, and relaxing or resizing it with learned potentials"}, "values": {"mean_charges_e": {"Ge": 2.75, "Nb": 2.93, "P": 3.92, "O": -1.46}, "charges_of_unlike_sites_e": {"Nb1": 3.03, "Nb2": 2.94, "Nb3": 2.81, "O1": -1.42, "O2": -1.46, "O3": -1.46, "O4": -1.5, "O5": -1.47, "O6": -1.43, "O7": -1.45, "O8": -1.49}, "mean_basin_volumes_Å3": {"Ge": 5.7, "Nb": 9.3, "P": 2.7, "O": 16.1}}, "ground_state": {"method": "r²SCAN", "program": "our DFT code", "energy_above_hull_meV_per_atom": 1, "magnetic_order": "ferromagnetic"}, "notes_on_the_results": {"notes": ["The basins leave out 6% of the cell, where the density is under 0.001 electrons per bohr³.", "The remaining notes are on the crystal's structure and ground state.", "Without a U, the gap in r²SCAN of a compound with moments on an open d shell can be several times too narrow."]}, "run_times": {"this_property": ["Our DFT code, r²SCAN single point with Bader charges (34 atoms, 98 k-points, spin-polarised): 77 s on 16 vCPUs (AMD EPYC)."]}}